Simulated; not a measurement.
{"formula": "K3CaIr2O9", "space_group": "P6_3/mmc", "property": "magnetic ground state among collinear orders", "method": {"name": "r²SCAN", "program": "The DFT code, and the DFT code for spin–orbit coupling, in r²SCAN's locally collinear form", "known_error": "On oxides and halides that come out as metals without a U in our tests, it told rightly whether a magnet has a net moment or is an antiferromagnet in 25 of 44, and gave moments to 32 of 38 that have no magnetic order. Its competing phases and elements may have used any of our builds. Put on one zero, their energies agreed within 0.13 meV per atom in nine of ten, but about one magnetic run in fifty ended in another state."}, "notes": ["The moments are spins alone, and a site's is that within a sphere whose radius is about 0.4 of its atom's shortest bond. That holds only a third to three quarters of a 4d or 5d ion's spin.", "A label such as O1 counts that element's sites, in the structure's order.", "The values with spin–orbit coupling rest on a further run, with no atom moved and the spins started along c. All the others leave it out.", "The ground state's two gaps alone don't show whether spin–orbit coupling has inverted the bands.", "Without a U, r²SCAN can turn an insulating oxide or halide with moments into a metal.", "The magnetic orders were compared without spin–orbit coupling, which is strong on Ir, and can change which is lowest.", "r²SCAN can give a metal moments that are too large, or that the real one lacks, and can choose the wrong order."], "caution": "Some of these results are doubtful; see the notes after them.", "values": {"magnetic_order": "antiferromagnetic", "kind_of_order_is_decided_in_this_method": true, "net_moment_μB_per_formula_unit": 0.0, "site_moments_μB": {"Ir": [0.8, -0.8], "O1": [0.05, -0.05], "O2": [0.28, -0.28]}, "with_spin_orbit": {"sizes_of_spin_moments_μB": {"Ir": 0.75, "O": {"from": 0.04, "to": 0.27}}}, "without_it_on_the_same_k_points": {"sizes_of_spin_moments_μB": {"Ir": 0.8, "O": {"from": 0.05, "to": 0.28}}}, "list_of_orders": [{"order": "the ground state's order (spins opposed in none of the Ir–Ir pairs at 2.78 Å and all at 5.68 Å)", "energy_meV_per_magnetic_atom": -56}, {"order": "spins opposed in none of the Ir–Ir pairs at 2.78 Å and 2/3 at 5.68 Å", "energy_meV_per_magnetic_atom": -29}, {"order": "spins opposed in half of the Ir–Ir pairs at 2.78 Å and half at 5.68 Å", "energy_meV_per_magnetic_atom": -19.7}, {"order": "spins opposed in all of the Ir–Ir pairs at 2.78 Å and 2/3 at 5.68 Å", "energy_meV_per_magnetic_atom": -18.2}, {"order": "parallel spins", "energy_meV_per_magnetic_atom": 0}]}, "structure": {"cell": {"a": 5.967, "c": 14.483}, "sites": [["K", "2b", 0, 0, 0.25], ["K", "4f", "1/3", "2/3", 0.1073], ["Ca", "2a", 0, 0, 0], ["Ir", "4f", "1/3", "2/3", 0.6541], ["O", "6h", 0.5265, 0.053, 0.25], ["O", "12k", 0.1803, 0.3606, 0.5898]], "relaxed_in": "r²SCAN", "starting_structure": "a guess, made by putting other elements into another crystal's structure, and relaxing or resizing it with learned potentials"}, "ground_state": {"method": "r²SCAN", "program": "The DFT code, and the DFT code for spin–orbit coupling, in r²SCAN's locally collinear form", "energy_above_hull_meV_per_atom": 0}, "notes_on_the_results": {"notes": ["By their coarse meshes of k-points, the list's energies can be several meV off.", "The crystal's relaxation began in space group C2/c with 30 atoms in the primitive cell, and ended within 0.03 Å of the higher symmetry of space group P6_3/mmc.", "Spins are parallel out to 2.78 Å, and opposed in all of the Ir–Ir pairs at 5.64 Å and in none at 5.97 Å. The spins form alternating (010) layers, 1.7 to 3.4 Å apart.", "This is the lowest state found from ten collinear starts. The list's distances and energies, per Ir, are from rougher runs with fewer k-points, on the structure relaxed from parallel spins. With the two compared states relaxed and with the full k-points, this state lies 58 meV per Ir below parallel spins. The list leaves out further states, from −17.5 up.", "The run with the coupling has a gap of 0.09 eV, and the ground state has none without it, where one under 0.05 eV counts as none.", "With spin–orbit coupling, Ir's spin density can point many ways within each atom, and r²SCAN has no unique form for that. The run with it takes the locally collinear form, which follows the spin's direction at each point. The gap and Ir's spin can depend strongly on that choice, and on the code. The projected form, which is the DFT code's default and takes only the spin along one axis, tends to give narrower gaps, and the multicollinear form wider ones. None is known to be the most accurate.", "The integral of the spin density's size, whatever its direction, is 4.56 μB per formula unit with the coupling and 4.79 without it."]}}